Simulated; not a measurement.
{"formula": "La4FeOS6", "space_group": "Cm", "property": "a calculation that gave no result", "of": {"calculation": "the electrons' response", "settings": {"functional": "hse06"}}, "method": {"name": "the electrons' response in HSE06, for the crystal as relaxed in r²SCAN", "program": "dft"}, "notes": ["The remaining notes are on the crystal's structure and ground state.", "r²SCAN can choose the wrong magnetic order, or give one to a crystal that really has none."], "caution": "The crystal's structure or ground state is in some doubt; see the notes after the results.", "structure": {"cell": {"a": 16.492, "b": 9.458, "c": 7.016, "beta": 90.97}, "sites": [["La", "2a", 0, 0, 0], ["La", "2a", 0.1359, 0, 0.4695], ["La", "2a", 0.4616, 0, 0.9712], ["La", "2a", 0.6015, 0, 0.508], ["La", "4b", 0.2023, 0.2023, 0.0076], ["La", "4b", 0.3981, 0.2065, 0.5015], ["Fe", "2a", 0.794, 0, 0.2686], ["Fe", "2a", 0.799, 0, 0.9167], ["O", "2a", 0.1337, 0, 0.1265], ["O", "2a", 0.466, 0, 0.6257], ["S", "2a", 0.2701, 0, 0.7287], ["S", "2a", 0.329, 0, 0.2287], ["S", "2a", 0.6667, 0, 0.9134], ["S", "2a", 0.9238, 0, 0.3778], ["S", "4b", 0.0322, 0.298, 0.2272], ["S", "4b", 0.0666, 0.2015, 0.7233], ["S", "4b", 0.2332, 0.3055, 0.3955], ["S", "4b", 0.3675, 0.3001, 0.896]], "relaxed_in": "r²SCAN", "starting_structure": "a guess, made by putting other elements into another crystal's structure, and relaxing or resizing it with learned potentials"}, "ground_state": {"method": "r²SCAN", "program": "dft", "energy_above_hull_meV_per_atom": 26, "magnetic_order": "antiferromagnetic"}, "notes_on_the_results": {"notes": ["It was stopped before it finished.", "The remaining notes are on the crystal's structure and ground state.", "The crystal's relaxation began in space group P3m1 with 24 atoms in the primitive cell, and didn't keep that symmetry.", "Without a U, the gap in r²SCAN of a compound with moments on an open d shell can be several times too narrow."]}, "run_times": {"this_calculation": ["HSE06 single point (48 atoms, 12 k-points, spin-polarised): 5.2 min on 16 vCPUs (Intel Xeon).", "HSE06 DFPT permittivity and Born charges with their ground state, unfinished (48 atoms, 12 k-points, spin-polarised): 13 h on 32 vCPUs (Intel Xeon).", "Together these used 402 vCPU-hours."]}}